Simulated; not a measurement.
{"material": "Cmcm HfGe₂(001) on P3₁21 GeO₂(10-10)", "family": "metals on semiconductors and insulators", "design": {"substrate": "GeO2 P3_121", "film": "HfGe2", "fit": 1}, "method": "One abrupt interface between two stoichiometric slabs in vacuum, at 0 K, with the film strained to the substrate. Indices are on the axes of each space group's standard setting. Each crystal was relaxed beforehand in r²SCAN+rVV10 in VASP. The learned potential PET-MAD ranked its faces and endings, and with D3 chose the arrangement, and but for magnetic metals and some other magnets set the film's thinning and inner displacements and each slab's far face, which DFT holds as they are. r²SCAN+rVV10 in our DFT code (PAW, 480 eV, dipole correction) relaxed up to 6 Å on each side of the interface, and the same atoms of each slab alone, for up to three pairs of endings. The values are those of the pair whose joined cell has the lowest energy in that DFT, once their unlike far faces are allowed for. The joined cells have the same atoms, and what one far face costs more than another is taken from single points of the same method, on slabs as wide as one repeat of the ending, which have those far faces, as the potential relaxed them, under the same top. Band edges are those of the unstrained bulk crystals in HSE06, plus any spin–orbit shift, lined up by the atoms' potentials in each slab's middle, and followed to the interface along any field there. The spin–orbit shifts of GeO₂ are from r²SCAN in VASP.", "check_against_measurements": {"summary": "The barriers were compared with published measurements on 249 pairs, whatever face was measured and with a pair's two barriers related by its measured gap, and were 0.45 eV off for electrons and 0.53 for holes (root mean square), with the largest misses on wide gaps. Their differences between two substrates under one metal beat predicting none, though for electrons only narrowly without the gaps of over 5 eV, but those between two metals on one substrate didn't: they were 0.44 eV off against 0.38, though 70% of those measured at 0.2 eV or more had the right sign. The works were compared with those of 62 pairs, mostly from liquid drops on ceramics or glass and then raised by 28% (the median by which the solid metals' calculated surface energies exceed their liquids' measured surface tensions), and were 0.76 J/m² too high on average, most of all on nitrides, SiC and diamond, and their differences were worse than predicting none (1.04 against 0.54 J/m²). The dipole is unchecked. Where two metals' barriers were calculated to differ by 0.65 eV or more, the measured difference was typically a third of that, so a ranking of metals is the calculation's, and may not hold in real contacts. The 25 electron barriers that were calculated at 0.6 eV or less, with 1.5 eV or more for holes, were 0.5 eV too low on average. About a fifth of the library was added after this comparison: most of its magnets, ordered alloys and semimetals, every crystal of over 24 atoms, and those with Pr, Nd or a noble gas. Eleven electron barriers with those metals, seven of them Cr's, were then 0.77 eV off, or 0.43 without Cr on BN, which was 2.2 eV too low. Three more were stopped unfinished.", "properties": {"electron barrier": {"bar": "missed, with an error in a change of substrate of 0.63 eV, against a bar of 0.40 and 1.31 for predicting no change", "least_change_taken_as_resolved": "0.65 eV"}, "hole barrier": {"bar": "missed, with an error in a change of substrate of 0.80 eV, against a bar of 0.40 and 1.71 for predicting no change", "least_change_taken_as_resolved": "0.8 eV"}}, "failed": {"a barrier's change between two metals on one substrate": "an error of 0.44 eV, against a bar of 0.40 and 0.38 for predicting no change", "work of separation": "an error in a change of 1.04 J/m², against a bar of 0.45 and 0.54 for predicting no change"}}, "known_limit": "Against measurements of liquid metals on crystals with a gap, this method's works of separation did worse than predicting no change. They are those of ideal, clean faces, and can be many times the measured ones, above all on diamond, SiC and nitrides.", "warnings": ["Nothing tests how far the two crystals would react in time, or whether this interface could be grown. Other faces, endings or oxygen contents can give very different values."], "caution": "Some of these results are doubtful; see the notes after them.", "substrate": {"formula": "GeO2", "space_group": "P3_121", "lattice_lengths_A": [4.927, 4.927, 5.651], "face": "(10-10)", "cells_in_the_ending": 1, "outer_planes_before_relaxing": "O, Ge at 0.4 Å, O at 0.7 Å, O at 1.7 Å", "on_the_relaxed_bare_face": "each element's outermost atom lies at a depth of 0.0 Å for O and 0.9 Å for Ge", "hse06_gap_eV": 5.43, "r2scan_rvv10_gap_without_spin_orbit_coupling_eV": 4.14, "spin_orbit_coupling_included": true, "bare_ionisation_energy_eV": 9.7, "bare_electron_affinity_eV": 4.27}, "film": {"formula": "HfGe2", "space_group": "Cmcm", "lattice_lengths_A": [3.78, 14.938, 3.733], "face": "(001)", "cells_in_the_ending": 1, "outer_planes_before_relaxing": "HfGe₂, HfGe₂ at 1.9 Å", "on_the_relaxed_bare_face": "each element's outermost atom lies at a depth of 0.0 Å for Ge and 0.3 Å for Hf", "note": "The lattice lengths are the unstrained crystal's, and the bare levels the strained film's.", "bare_work_function_eV": 4.33}, "fit": "3 cells of HfGe₂(001) on 3 of GeO₂(10-10), with [1-10] along [1-21-3], in 83.5 Å² and 198 atoms; the film is strained by +2.4% and −3.6% in the plane and +0.6% along its normal", "values": {"electron_barrier_eV": 1.52, "hole_barrier_eV": 3.91, "work_of_separation_J_per_m2": 1.07, "shortest_distance_across_A": 1.81, "interface_dipole_eV": -1.46}, "standard_errors": {}, "definitions": {"electron_barrier_eV": "The substrate's conduction edge less the Fermi level.", "hole_barrier_eV": "The Fermi level less the substrate's valence edge.", "work_of_separation_J_per_m2": "The energy to part the interface into two relaxed slabs, with the film still strained.", "shortest_distance_across_A": "The shortest distance between an atom of the substrate and one of the film.", "interface_dipole_eV": "How far joining raises the film's levels against the substrate's, from where a common vacuum level puts them."}, "search": ["the learned potential PET-MAD, with D3's dispersion, relaxed 32 placings of 2 pairs of endings, and has a work of separation of 1.24 J/m² for this one", "GeO₂ ends, before relaxing and in one cell of its face, in O, Ge at 0.4 Å, O at 0.7 Å, O at 1.7 Å", "HfGe₂ ends, before relaxing and in one cell of its face, in HfGe₂, HfGe₂ at 1.9 Å"], "other_endings": null, "bonding": "shortest distance across 1.81 Å (Ge–O, the film's atom first); contacts within 1.17 times their covalent radii and 0.7 Å of both atoms' shortest: Ge–O 2.4 per nm² at 1.81–1.98 Å, Hf–O 3.6 per nm² at 1.92–1.95 Å, Ge–Ge 2.4 per nm² at 2.41–2.64 Å, Hf–Ge 1.2 per nm² at 2.80 Å", "structure": {"cell_A": [[4.927, 5.651, 0.0], [-9.855, 5.651, 0.0], [0.0, 0.0, 48.0]], "symbols": "O O Ge Ge O O O Ge O O O Ge Ge O O O Ge O O O Ge Ge O O O Ge O O O Ge Ge O O O Ge O O O Ge Ge O O O Ge O O O Ge Ge O O O Ge O O O Ge Ge O O O Ge O O O Ge Ge O O O Ge O O O Ge Ge O O O Ge O O O Ge Ge O O O Ge O O O Ge Ge O O O Ge O O O Ge Ge O O O Ge O O O Ge Ge O O O Ge O O O Ge Ge O O O Ge O O O Ge Ge O O O Ge O Hf Ge Ge Hf Ge Ge Hf Ge Ge Hf Ge Ge Hf Ge Ge Hf Ge Ge Hf Ge Ge Hf Ge Ge Hf Ge Ge Hf Ge Ge Hf Ge Ge Hf Ge Ge Hf Ge Ge Hf Ge Ge Hf Ge Ge Hf Ge Ge Hf Ge Ge Hf Ge Ge Hf Ge Ge Hf Ge Ge Hf Ge Ge", "substrate_atoms": 135, "positions_from_the_learned_potential_A": [[-3.64, 7.41, 6.99], [-3.05, 10.09, 7.39], [-6.49, 4.08, 8.13], [-3.81, 6.03, 7.87], [-5.45, 5.41, 8.24], [-1.14, 8.24, 8.82], [-3.1, 6.11, 9.55], [-2.22, 7.51, 10.04], [-3.2, 8.92, 10.41], [-1.17, 7.03, 11.35], [-5.48, 4.26, 11.71], [-3.83, 9.42, 11.96], [-1.36, 5.65, 12.41], [-7.95, 5.16, 12.64], [-3.63, 8.02, 12.99], [-0.74, 6.14, 13.96], [-4.66, 7.53, 14.31], [-5.66, 3.28, 14.66], [-3.63, 7.05, 15.63], [-3.02, 9.91, 15.98], [-6.29, 3.77, 16.22], [-3.83, 5.65, 16.67], [-5.49, 5.16, 16.91], [-1.17, 8.02, 17.26], [-3.2, 6.14, 18.23], [-2.2, 7.53, 18.58], [-3.2, 8.93, 18.93], [-1.17, 7.05, 19.9], [-5.49, 4.26, 20.25], [-3.83, 9.42, 20.48], [-1.36, 5.65, 20.94], [-7.95, 5.16, 21.18], [-3.63, 8.02, 21.53], [-0.75, 6.16, 22.5], [-4.62, 7.49, 22.85], [-5.65, 3.27, 23.3], [-3.59, 7.01, 24.19], [-2.97, 9.92, 24.77], [-6.24, 3.77, 24.86], [-3.74, 5.61, 25.21], [-5.38, 5.14, 25.56], [-1.1, 8.05, 25.91], [-2.96, 6.0, 26.77], [-1.76, 7.45, 27.41], [-3.19, 8.45, 27.87], [1.28, 1.76, 6.99], [1.88, 4.44, 7.39], [3.36, 4.08, 8.13], [-8.73, 6.03, 7.87], [4.4, 5.41, 8.24], [-6.06, 8.24, 8.82], [-8.03, 6.11, 9.55], [-7.14, 7.51, 10.04], [1.73, 3.27, 10.41], [-6.1, 7.03, 11.35], [-5.48, 9.92, 11.71], [1.1, 3.77, 11.96], [-6.29, 5.65, 12.41], [1.91, 5.16, 12.64], [1.3, 2.37, 12.99], [-5.66, 6.14, 13.96], [0.26, 1.88, 14.31], [-5.66, 8.93, 14.66], [-8.56, 7.05, 15.63], [1.91, 4.26, 15.98], [-6.29, 9.42, 16.22], [-8.75, 5.65, 16.67], [4.37, 5.16, 16.91], [-6.1, 8.02, 17.26], [-8.13, 6.14, 18.23], [-7.13, 7.53, 18.58], [1.73, 3.28, 18.93], [-6.1, 7.05, 19.9], [-5.49, 9.91, 20.25], [1.1, 3.77, 20.48], [-6.29, 5.65, 20.94], [1.91, 5.16, 21.18], [1.3, 2.37, 21.53], [-5.65, 6.12, 22.5], [0.27, 1.85, 22.83], [-5.58, 8.89, 23.28], [-8.55, 6.98, 24.13], [1.95, 4.19, 24.54], [-6.25, 9.35, 24.81], [-8.78, 5.69, 25.27], [4.38, 5.1, 25.53], [-6.12, 7.96, 25.87], [-8.35, 6.38, 26.83], [-7.14, 7.6, 27.26], [2.02, 3.54, 27.66], [1.28, 7.41, 6.99], [-3.05, 4.44, 7.39], [-1.57, 4.08, 8.13], [1.12, 6.03, 7.87], [-0.53, 5.41, 8.24], [-1.14, 2.59, 8.82], [1.83, 6.11, 9.55], [-2.22, 1.86, 10.04], [-3.2, 3.27, 10.41], [-1.17, 1.38, 11.35], [-0.55, 4.26, 11.71], [-3.83, 3.77, 11.96], [3.56, 5.65, 12.41], [-3.02, 5.16, 12.64], [-3.63, 2.37, 12.99], [-0.74, 0.49, 13.96], [0.26, 7.53, 14.31], [-0.74, 3.28, 14.66], [1.3, 7.05, 15.63], [-3.02, 4.26, 15.98], [-1.36, 3.77, 16.22], [1.1, 5.65, 16.67], [-0.56, 5.16, 16.91], [-1.17, 2.37, 17.26], [1.73, 6.14, 18.23], [-2.2, 1.88, 18.58], [-3.2, 3.28, 18.93], [-1.17, 1.4, 19.9], [-0.56, 4.26, 20.25], [-3.83, 3.77, 20.48], [3.56, 5.65, 20.94], [-3.02, 5.16, 21.18], [-3.63, 2.37, 21.53], [-0.74, 0.46, 22.5], [0.26, 7.54, 22.84], [-0.72, 3.23, 23.22], [1.37, 7.03, 24.1], [-2.97, 4.18, 24.58], [-1.29, 3.76, 24.77], [1.16, 5.64, 25.12], [-0.51, 5.22, 25.36], [-0.99, 2.5, 25.94], [1.75, 6.13, 26.68], [-1.27, 2.26, 27.67], [-2.85, 3.38, 27.93], [2.45, 4.47, 40.69], [-4.81, 10.99, 41.01], [-0.19, 3.49, 40.89], [-1.14, 1.51, 39.03], [1.13, 5.99, 38.89], [1.46, 2.49, 39.09], [2.42, 4.4, 37.05], [-9.65, 5.71, 37.07], [-0.19, 3.45, 37.1], [-1.14, 1.55, 35.2], [1.11, 5.94, 35.2], [1.48, 2.51, 35.2], [2.42, 4.4, 33.38], [-9.67, 5.67, 33.29], [-0.21, 3.47, 33.22], [-1.15, 1.52, 31.38], [1.26, 5.89, 31.44], [1.48, 2.59, 31.26], [2.31, 5.35, 28.34], [-4.88, 11.08, 29.43], [-0.05, 3.7, 29.43], [-4.12, 8.24, 40.69], [-1.53, 9.11, 41.01], [-6.76, 7.26, 40.89], [-7.71, 5.28, 39.03], [-5.44, 9.76, 38.89], [-5.11, 6.26, 39.09], [-4.15, 8.16, 37.05], [-6.36, 3.83, 37.07], [-6.76, 7.22, 37.1], [-7.71, 5.32, 35.2], [-5.46, 9.71, 35.2], [-5.09, 6.28, 35.2], [-4.14, 8.24, 33.31], [-6.42, 3.83, 33.32], [-6.75, 7.19, 33.25], [-7.73, 5.35, 31.38], [-5.66, 9.8, 31.41], [-4.91, 6.31, 31.51], [-4.07, 8.45, 29.57], [-5.31, 4.91, 29.41], [-6.51, 7.16, 29.54], [-0.83, 6.35, 40.69], [1.76, 7.23, 41.01], [-3.47, 5.37, 40.89], [-4.43, 3.39, 39.03], [-2.16, 7.87, 38.89], [-1.83, 4.38, 39.09], [-0.86, 6.28, 37.05], [-3.08, 1.95, 37.07], [-3.48, 5.33, 37.1], [-4.42, 3.44, 35.2], [-2.18, 7.83, 35.2], [-1.81, 4.4, 35.2], [-0.85, 6.33, 33.31], [-3.09, 1.87, 33.33], [-3.42, 5.34, 33.34], [-4.42, 3.41, 31.59], [-2.11, 8.04, 31.32], [-1.81, 4.37, 31.33], [-0.75, 6.34, 29.76], [-3.35, 2.09, 29.49], [-2.95, 5.11, 28.5]], "relaxed_positions_A": [[-3.64, 7.41, 6.99], [-3.05, 10.09, 7.39], [-6.49, 4.08, 8.13], [-3.81, 6.03, 7.87], [-5.45, 5.41, 8.24], [-1.14, 8.24, 8.82], [-3.1, 6.11, 9.55], [-2.22, 7.51, 10.04], [-3.2, 8.92, 10.41], [-1.17, 7.03, 11.35], [-5.48, 4.26, 11.71], [-3.83, 9.42, 11.96], [-1.36, 5.65, 12.41], [-7.95, 5.16, 12.64], [-3.63, 8.02, 12.99], [-0.74, 6.14, 13.96], [-4.66, 7.53, 14.31], [-5.66, 3.28, 14.66], [-3.63, 7.05, 15.63], [-3.02, 9.91, 15.98], [-6.29, 3.77, 16.22], [-3.83, 5.65, 16.67], [-5.49, 5.16, 16.91], [-1.17, 8.02, 17.26], [-3.2, 6.14, 18.23], [-2.2, 7.53, 18.58], [-3.2, 8.93, 18.93], [-1.17, 7.05, 19.9], [-5.49, 4.26, 20.25], [-3.83, 9.42, 20.48], [-1.36, 5.65, 20.94], [-7.95, 5.16, 21.18], [-3.63, 8.02, 21.53], [-0.75, 6.17, 22.48], [-4.63, 7.51, 22.86], [-5.67, 3.28, 23.26], [-3.6, 7.02, 24.18], [-3.0, 9.94, 24.71], [-6.27, 3.78, 24.84], [-3.75, 5.61, 25.19], [-5.4, 5.14, 25.53], [-1.13, 8.05, 25.86], [-2.96, 5.99, 26.74], [-1.77, 7.42, 27.38], [-3.17, 8.45, 27.87], [1.28, 1.76, 6.99], [1.88, 4.44, 7.39], [3.36, 4.08, 8.13], [-8.73, 6.03, 7.87], [4.4, 5.41, 8.24], [-6.06, 8.24, 8.82], [-8.03, 6.11, 9.55], [-7.14, 7.51, 10.04], [1.73, 3.27, 10.41], [-6.1, 7.03, 11.35], [-5.48, 9.92, 11.71], [1.1, 3.77, 11.96], [-6.29, 5.65, 12.41], [1.91, 5.16, 12.64], [1.3, 2.37, 12.99], [-5.66, 6.14, 13.96], [0.26, 1.88, 14.31], [-5.66, 8.93, 14.66], [-8.56, 7.05, 15.63], [1.91, 4.26, 15.98], [-6.29, 9.42, 16.22], [-8.75, 5.65, 16.67], [4.37, 5.16, 16.91], [-6.1, 8.02, 17.26], [-8.13, 6.14, 18.23], [-7.13, 7.53, 18.58], [1.73, 3.28, 18.93], [-6.1, 7.05, 19.9], [-5.49, 9.91, 20.25], [1.1, 3.77, 20.48], [-6.29, 5.65, 20.94], [1.91, 5.16, 21.18], [1.3, 2.37, 21.53], [-5.64, 6.13, 22.49], [0.26, 1.86, 22.83], [-5.62, 8.9, 23.25], [-8.56, 6.99, 24.12], [1.92, 4.2, 24.51], [-6.29, 9.34, 24.8], [-8.81, 5.69, 25.26], [4.34, 5.09, 25.51], [-6.13, 7.93, 25.82], [-8.36, 6.37, 26.81], [-7.12, 7.56, 27.25], [2.06, 3.52, 27.63], [1.28, 7.41, 6.99], [-3.05, 4.44, 7.39], [-1.57, 4.08, 8.13], [1.12, 6.03, 7.87], [-0.53, 5.41, 8.24], [-1.14, 2.59, 8.82], [1.83, 6.11, 9.55], [-2.22, 1.86, 10.04], [-3.2, 3.27, 10.41], [-1.17, 1.38, 11.35], [-0.55, 4.26, 11.71], [-3.83, 3.77, 11.96], [3.56, 5.65, 12.41], [-3.02, 5.16, 12.64], [-3.63, 2.37, 12.99], [-0.74, 0.49, 13.96], [0.26, 7.53, 14.31], [-0.74, 3.28, 14.66], [1.3, 7.05, 15.63], [-3.02, 4.26, 15.98], [-1.36, 3.77, 16.22], [1.1, 5.65, 16.67], [-0.56, 5.16, 16.91], [-1.17, 2.37, 17.26], [1.73, 6.14, 18.23], [-2.2, 1.88, 18.58], [-3.2, 3.28, 18.93], [-1.17, 1.4, 19.9], [-0.56, 4.26, 20.25], [-3.83, 3.77, 20.48], [3.56, 5.65, 20.94], [-3.02, 5.16, 21.18], [-3.63, 2.37, 21.53], [-0.73, 0.47, 22.49], [0.26, 7.55, 22.85], [-0.76, 3.25, 23.15], [1.36, 7.03, 24.09], [-3.0, 4.2, 24.5], [-1.32, 3.76, 24.72], [1.12, 5.64, 25.12], [-0.57, 5.24, 25.27], [-0.97, 2.5, 25.85], [1.67, 6.1, 26.69], [-1.3, 2.2, 27.6], [-2.85, 3.34, 27.83], [2.49, 4.47, 40.74], [-4.78, 11.0, 41.06], [-0.15, 3.49, 40.94], [-1.11, 1.51, 39.08], [1.16, 5.99, 38.94], [1.49, 2.49, 39.14], [2.46, 4.4, 37.1], [-9.61, 5.72, 37.12], [-0.16, 3.45, 37.15], [-1.1, 1.55, 35.25], [1.14, 5.95, 35.25], [1.51, 2.51, 35.25], [2.46, 4.41, 33.42], [-9.64, 5.65, 33.33], [-0.14, 3.46, 33.25], [-1.1, 1.51, 31.4], [1.28, 5.92, 31.49], [1.51, 2.56, 31.3], [2.35, 5.32, 28.31], [-4.84, 11.07, 29.46], [-0.08, 3.63, 29.46], [-4.08, 8.24, 40.74], [-1.49, 9.11, 41.06], [-6.72, 7.26, 40.94], [-7.68, 5.28, 39.08], [-5.41, 9.76, 38.94], [-5.08, 6.26, 39.14], [-4.11, 8.17, 37.1], [-6.33, 3.83, 37.12], [-6.73, 7.22, 37.15], [-7.67, 5.32, 35.25], [-5.43, 9.71, 35.25], [-5.06, 6.28, 35.25], [-4.09, 8.24, 33.36], [-6.37, 3.84, 33.36], [-6.72, 7.2, 33.29], [-7.67, 5.35, 31.41], [-5.62, 9.8, 31.44], [-4.86, 6.31, 31.54], [-4.03, 8.45, 29.59], [-5.27, 4.87, 29.48], [-6.42, 7.14, 29.52], [-0.8, 6.36, 40.74], [1.79, 7.23, 41.06], [-3.44, 5.37, 40.94], [-4.39, 3.4, 39.08], [-2.12, 7.87, 38.94], [-1.79, 4.38, 39.14], [-0.83, 6.28, 37.1], [-3.04, 1.95, 37.12], [-3.44, 5.33, 37.15], [-4.39, 3.44, 35.25], [-2.14, 7.83, 35.25], [-1.77, 4.4, 35.25], [-0.81, 6.34, 33.36], [-3.03, 1.87, 33.38], [-3.39, 5.36, 33.39], [-4.37, 3.41, 31.63], [-2.1, 8.0, 31.38], [-1.78, 4.37, 31.39], [-0.73, 6.33, 29.73], [-3.3, 1.99, 29.57], [-2.93, 5.03, 28.47]], "largest_force_eV_per_A": 0.056}, "notes_on_the_results": {"warnings": ["Alone, the slab of GeO₂ has states deep in its gap, as a face that isn't fully reconstructed does. Its bare levels, the dipole and the work may therefore be far from a real surface's, and so may the line-up where the crystals hardly bond.", "The joined cell has rearranged, moving an atom of Hf in HfGe₂ by 1.6 Å, and another search could end elsewhere.", "The crystals have begun to react or mix, and the values include that. These atoms have lost at least half of their shortest bonds to their own crystal, and are bonded to the other: 1 O of GeO₂ (from Ge to Hf).", "Alone, the slab of GeO₂ has rearranged, moving an atom of Ge by 1.6 Å. Its bare levels are that slab's, and the work is measured against it.", "The comparison with measurements ranked the pairs of endings by their works of separation less the learned potential's costs of cutting their faces, and wasn't repeated with this ranking."], "why_null": "Values of other_endings that aren't known to be sound are left out."}, "run_times": ["structure search with the learned potential PET-MAD and D3 (198 atoms): 591 s on 16 vCPUs (AMD EPYC).", "r²SCAN+rVV10 potentials and edges of a bulk crystal in our DFT code (9 atoms): 4 s on 16 vCPUs (AMD EPYC).", "HSE06 band edges of a bulk crystal in our DFT code (9 atoms): 9 s on 16 vCPUs (AMD EPYC).", "r²SCAN+rVV10 relaxation of a slab in our DFT code, 5 runs (63 to 198 atoms): 132 to 805 s each on 16 vCPUs (AMD EPYC, Intel Xeon).", "r²SCAN+rVV10 single point of a slab in our DFT code, 2 runs (198 atoms): 258 to 637 s each on 60 vCPUs (AMD EPYC, Intel Xeon).", "r²SCAN+rVV10 single point of a slab in our DFT code, 3 runs (63 to 135 atoms): 138 to 159 s each on 16 vCPUs (AMD EPYC, Intel Xeon).", "r²SCAN+rVV10 single points of two or three slabs that differ in their far faces, for the ranking, in our DFT code (45 to 54 atoms): 182 s on 16 vCPUs (Intel Xeon).", "HSE06 band edges of GeO₂, at listed points and over the zone, in our DFT code (9 atoms): 12 s on 16 vCPUs (Intel Xeon)."]}